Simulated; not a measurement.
{"formula": "Rb3LaAs2O6", "space_group": "P-3m1", "property": "effective masses", "method": {"name": "r²SCAN without spin–orbit coupling or phonons, as the bare bands' conductivity masses, averaged over each edge's carriers at 300 K", "program": "The DFT code and BoltzTraP2 26.3.1", "known_error": "In our tests against HSE06 with spin–orbit coupling, r²SCAN's mean masses were 8% off for the electrons of 12 semiconductors and 13% off for the holes of nine, which were mostly too light."}, "notes": ["A carrier's mass is the harmonic mean over directions.", "The distance to the next band is the least at one k-point, among the states within 0.1 eV of the edge.", "The remaining notes are on the crystal's structure and ground state.", "The gap in r²SCAN is typically 20 to 30% too narrow, by our tests."], "structure": {"cell": {"a": 6.096, "c": 7.445}, "sites": [["Rb", "1a", 0, 0, 0], ["Rb", "2d", "1/3", "2/3", 0.3298], ["La", "1b", 0, 0, 0.5], ["As", "2d", "1/3", "2/3", 0.7969], ["O", "6i", 0.1843, 0.8157, 0.6893]], "relaxed_in": "r²SCAN", "starting_structure": "a guess, made by putting other elements into another crystal's structure, and relaxing or resizing it with learned potentials"}, "values": {"electron_mass_mₑ": 2.4, "electron_masses_by_direction_mₑ": {"in the ab plane": 2.1, "along c": 3.2}, "electron_density_of_states_mass_mₑ": 4.8, "effective_density_of_conduction_states_at_300_K_per_cm3": 2.7e+20, "conduction_bottom_at": "K", "distance_to_the_next_conduction_band_eV": 0.31, "hole_mass_mₑ": 1.9, "hole_masses_by_direction_mₑ": {"in the ab plane": 1.9, "along c": 1.9}, "hole_density_of_states_mass_mₑ": 3.8, "effective_density_of_valence_states_at_300_K_per_cm3": 1.9e+20, "valence_top_at": "Γ", "distance_to_the_next_valence_band_eV": 0.33}, "ground_state": {"method": "r²SCAN", "program": "dft", "energy_above_hull_meV_per_atom": 0, "magnetic_order": "none"}, "run_times": {"this_property": ["r²SCAN single point with band energies (12 atoms, 36 k-points, bands at 38 k-points): 16 s on 4 vCPUs (Intel Xeon).", "r²SCAN single point with band energies, 4 runs (12 atoms, 36 k-points): from 7 s (bands at 257 k-points) to 33 s (bands at 320 k-points) on 16 vCPUs, summing to 76 s.", "BoltzTraP2, band interpolation and Boltzmann transport (12 atoms, 4 bands, 488 irreducible k-points): 5 s on 4 vCPUs (AMD EPYC).", "Together these used 22 vCPU-minutes."]}}